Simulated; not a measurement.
{"material": "Fd-3m Si(111) on Cm ScAl₃N₄(010) [wurtzite (11-20)]", "family": "junctions of semiconductors and insulators", "design": {"substrate": "ScAl3N4", "film": "Si", "fit": 1}, "method": "One abrupt interface between two stoichiometric slabs in vacuum, at 0 K, with the film strained to the substrate. Indices are on the axes of each space group's standard setting. Each crystal was relaxed beforehand in r²SCAN+rVV10 in VASP. The learned potential PET-MAD ranked its faces and endings, and with D3 chose the arrangement, and but for magnetic metals and some other magnets set the film's thinning and inner displacements and each slab's far face, which DFT holds as they are. r²SCAN+rVV10 in our DFT code (PAW, 480 eV, dipole correction) relaxed up to 6 Å on each side of the interface, and the same atoms of each slab alone, for up to three pairs of endings. The values are those of the pair with the highest work of separation less the cost of its two cuts, which is the potential's less what the bare slabs gain in DFT. A bare slab of diamond, Si, Ge or SiC is then run again, as a single point, from parallel and opposed spins on its atoms that lack a fourth neighbour. If that lowers it by over 0.02 J/m², the joined cell is run from the same start. A cell that spin lowers by over 0.005 J/m², and leaves with a force of over 0.3 eV/Å, is relaxed again with it, and each cell's lowest state counts. That is done for the first pair of endings, and for any other that trails it by less than the first's bare slabs gain plus 0.15 J/m², and their ranking then counts each joined cell's gain too. Band edges are those of the unstrained bulk crystals in HSE06, plus any spin–orbit shift, lined up by the atoms' potentials in each slab's middle, and followed to the interface along any field there.", "check_against_measurements": {"summary": "The valence offsets were compared with published measurements on 103 pairs, whatever face was measured, and the conduction offsets on 40, many of them derived from measured gaps. They were 0.91 and 0.93 eV off (root mean square). Half of the valence offsets were within 0.38 eV, but 19 missed by over 1 eV, and the worst by 3.9 eV. Sorted afterwards, those with a face that is said to be made neutral by a partly filled plane, or with a warning of a field, did no better than predicting no change, and those with a gap of over 6 eV were about 1.2 eV off. The work and the dipole are unchecked. About a fifth of the library was added after this comparison: most of its magnets, ordered alloys and semimetals, every crystal of over 24 atoms, and those with Pr, Nd or a noble gas.", "properties": {"valence offset": {"bar": "missed, with a mean error in a change of 0.92 eV, against a bar of 0.35 and 1.76 for predicting no change", "least_change_taken_as_resolved": "0.95 eV"}, "conduction offset": {"bar": "missed, with a mean error in a change of 0.70 eV, against a bar of 0.35 and 1.42 for predicting no change", "least_change_taken_as_resolved": "0.95 eV"}}}, "known_limit": "Our DFT code often warns that a k-mesh, which is shifted off Γ, lacks the crystal's symmetry. For 107 bulk crystals with that warning, the HSE06 gaps were within 0.1 eV of VASP's. Its effect on the slabs is untested.", "warnings": ["ScAl₃N₄ is a small ordered cell, which stands for a crystal whose mixed atoms are usually disordered. Its gap and band edges may differ from a random one's by a few tenths of an eV.", "Nothing tests how far the two crystals would react in time, or whether this interface could be grown. Other faces, endings or oxygen contents can give very different values."], "caution": "Some of these results are doubtful; see the notes after them.", "substrate": {"formula": "ScAl3N4", "space_group": "Cm", "lattice_lengths_A": [11.554, 3.202, 5.592], "face": "(010)", "cells_in_the_ending": 1, "outer_planes_before_relaxing": "ScAl₃N₄, ScAl₃N₄ at 1.6 Å", "on_the_relaxed_bare_face": "each element's outermost atom lies at a depth of 0.0 Å for Sc, 0.1 Å for N and 0.4 Å for Al", "hse06_gap_eV": 5.04, "r2scan_rvv10_gap_without_spin_orbit_coupling_eV": 4.23, "spin_orbit_coupling_included": false, "bare_ionisation_energy_eV": 6.02, "bare_electron_affinity_eV": 0.98}, "film": {"formula": "Si", "space_group": "Fd-3m", "lattice_lengths_A": [5.431, 5.431, 5.431], "face": "(111)", "cells_in_the_ending": 1, "outer_planes_before_relaxing": "Si, Si at 0.8 Å", "note": "The lattice lengths are the unstrained crystal's, and the bare levels the strained film's.", "hse06_gap_eV": 1.12, "r2scan_rvv10_gap_without_spin_orbit_coupling_eV": 0.72, "spin_orbit_coupling_included": false, "bare_ionisation_energy_eV": 5.13, "bare_electron_affinity_eV": 4.01}, "fit": "9 cells of Si(111) on 2 of ScAl₃N₄(010), with [1-10] along [001], in 113.1 Å² and 345 atoms; the film is strained by +1.3% and −2.9% in the plane and +0.5% along its normal", "values": {"valence_offset_eV": 2.71, "conduction_offset_eV": -1.22, "work_of_separation_J_per_m2": 1.95, "shortest_distance_across_A": 1.78, "interface_dipole_eV": 1.81, "alignment": "straddling (type I), with the lower conduction edge in Si and the higher valence edge in Si"}, "standard_errors": {}, "definitions": {"valence_offset_eV": "The film's valence edge less the substrate's.", "conduction_offset_eV": "The film's conduction edge less the substrate's.", "work_of_separation_J_per_m2": "The energy to part the interface into two relaxed slabs, with the film still strained.", "shortest_distance_across_A": "The shortest distance between an atom of the substrate and one of the film.", "interface_dipole_eV": "How far joining raises the film's levels against the substrate's, from where a common vacuum level puts them."}, "search": ["the learned potential PET-MAD, with D3's dispersion, relaxed 32 placings, and has a work of separation of 1.98 J/m² for this one", "ScAl₃N₄ ends, before relaxing and in one cell of its face, in ScAl₃N₄, ScAl₃N₄ at 1.6 Å", "Si ends, before relaxing and in one cell of its face, in Si, Si at 0.8 Å", "ScAl₃N₄'s indices are on its ordered cell's axes, and its (010) is the (11-20) face of its parent wurtzite", "the far face of Si, away from the interface, is capped with hydrogen, which the count of atoms includes"], "other_endings": [], "bonding": "shortest distance across 1.78 Å (Si–N, the film's atom first); contacts within 1.17 times their covalent radii and 0.7 Å of both atoms' shortest: Si–N 4.4 per nm² at 1.78–1.82 Å, Si–Al 2.7 per nm² at 2.42–2.67 Å, Si–Sc 3.5 per nm² at 2.66–2.78 Å", "structure": {"cell_A": [[-11.184, 0.0, 0.0], [-5.592, -10.111, 0.0], [0.0, 0.0, 57.6]], "symbols": "Sc Al Al Al N N N N Sc Al Al Al N N N N Sc Al Al Al N N N N Sc Al Al Al N N N N Sc Al Al Al N N N N Sc Al Al Al N N N N Sc Al Al Al N N N N Sc Al Al Al N N N N Sc Al Al Al N N N N Sc Al Al Al N N N N Sc Al Al Al N N N N Sc Al Al Al N N N N Sc Al Al Al N N N N Sc Al Al Al N N N N Sc Al Al Al N N N N Sc Al Al Al N N N N Sc Al Al Al N N N N Sc Al Al Al N N N N Sc Al Al Al N N N N Sc Al Al Al N N N N Sc Al Al Al N N N N Sc Al Al Al N N N N Sc Al Al Al N N N N Sc Al Al Al N N N N Si Si Si Si Si Si Si Si Si Si Si Si Si Si Si Si H Si Si Si Si Si Si Si Si Si Si Si Si Si Si Si Si H Si Si Si Si Si Si Si Si Si Si Si Si Si Si Si Si H Si Si Si Si Si Si Si Si Si Si Si Si Si Si Si Si H Si Si Si Si Si Si Si Si Si Si Si Si Si Si Si Si H Si Si Si Si Si Si Si Si Si Si Si Si Si Si Si Si H Si Si Si Si Si Si Si Si Si Si Si Si Si Si Si Si H Si Si Si Si Si Si Si Si Si Si Si Si Si Si Si Si H Si Si Si Si Si Si Si Si Si Si Si Si Si Si Si Si H", "substrate_atoms": 192, "positions_from_the_learned_potential_A": [[-8.47, -5.12, 6.75], [-6.7, -7.4, 7.33], [-8.17, -9.98, 7.2], [-6.78, -2.45, 7.24], [-6.54, -5.64, 7.03], [-8.33, -8.18, 7.12], [-6.63, -0.71, 6.83], [-8.41, -3.18, 7.11], [-11.16, -0.05, 8.43], [-9.32, -2.51, 8.57], [-11.2, -5.01, 8.52], [-9.35, -7.56, 8.57], [-9.18, -0.6, 8.57], [-11.18, -3.05, 8.58], [-9.46, -5.7, 8.45], [-11.18, -8.08, 8.62], [-8.41, -5.07, 10.1], [-6.5, -7.5, 10.21], [-8.34, -10.08, 10.17], [-6.55, -2.51, 10.2], [-6.41, -5.59, 10.17], [-8.36, -8.1, 10.18], [-6.6, -0.63, 10.1], [-8.4, -2.99, 10.19], [-11.18, -0.0, 11.76], [-9.28, -2.43, 11.76], [-11.15, -5.0, 11.76], [-9.32, -7.57, 11.76], [-9.19, -0.53, 11.76], [-11.14, -3.04, 11.76], [-9.43, -5.7, 11.76], [-11.18, -8.03, 11.76], [-8.39, -5.06, 13.36], [-6.48, -7.49, 13.36], [-8.35, -10.06, 13.36], [-6.53, -2.51, 13.36], [-6.39, -5.58, 13.36], [-8.35, -8.1, 13.36], [-6.63, -0.64, 13.36], [-8.39, -2.98, 13.36], [-11.18, -0.0, 14.96], [-9.28, -2.43, 14.96], [-11.15, -5.0, 14.96], [-9.32, -7.57, 14.96], [-9.19, -0.53, 14.96], [-11.14, -3.04, 14.96], [-9.43, -5.7, 14.96], [-11.18, -8.03, 14.96], [-8.39, -5.06, 16.56], [-6.48, -7.49, 16.56], [-8.35, -10.06, 16.56], [-6.53, -2.51, 16.56], [-6.39, -5.58, 16.56], [-8.35, -8.1, 16.56], [-6.63, -0.64, 16.56], [-8.39, -2.98, 16.56], [-11.18, -0.0, 18.16], [-9.28, -2.43, 18.16], [-11.15, -5.0, 18.16], [-9.32, -7.57, 18.16], [-9.19, -0.53, 18.16], [-11.14, -3.04, 18.16], [-9.43, -5.7, 18.16], [-11.18, -8.03, 18.16], [-8.4, -5.08, 19.79], [-6.49, -7.48, 19.75], [-8.34, -10.03, 19.71], [-6.52, -2.5, 19.72], [-6.4, -5.59, 19.77], [-8.36, -8.06, 19.78], [-6.62, -0.62, 19.8], [-8.37, -3.0, 19.73], [-16.76, -10.09, 21.34], [-9.28, -2.51, 21.28], [-11.18, -5.02, 21.32], [-9.37, -7.53, 21.35], [-9.21, -0.6, 21.4], [-11.15, -3.06, 21.26], [-9.44, -5.66, 21.48], [-11.22, -8.03, 21.42], [-8.39, -5.29, 23.19], [-6.49, -7.56, 23.03], [-8.37, -9.95, 22.81], [-6.5, -2.55, 22.83], [-6.35, -5.66, 23.01], [-8.4, -7.98, 22.99], [-6.73, -0.7, 22.97], [-8.3, -3.2, 22.84], [-11.28, -0.39, 24.7], [-9.35, -2.55, 24.15], [-11.21, -4.81, 24.24], [-9.57, -7.84, 24.56], [-9.14, -0.79, 24.63], [-11.07, -3.0, 24.2], [-9.78, -5.79, 24.85], [-11.5, -8.22, 24.64], [-2.88, -5.12, 6.75], [-12.29, -7.4, 7.33], [-13.76, -9.98, 7.2], [-12.37, -2.45, 7.24], [-12.13, -5.64, 7.03], [-13.92, -8.18, 7.12], [-1.04, -0.71, 6.83], [-2.81, -3.18, 7.11], [-5.57, -0.05, 8.43], [-3.72, -2.51, 8.57], [-5.61, -5.01, 8.52], [-14.95, -7.56, 8.57], [-3.59, -0.6, 8.57], [-5.59, -3.05, 8.58], [-3.86, -5.7, 8.45], [-5.59, -8.08, 8.62], [-2.82, -5.07, 10.1], [-12.09, -7.5, 10.21], [-13.94, -10.08, 10.17], [-12.14, -2.51, 10.2], [-12.0, -5.59, 10.17], [-13.96, -8.1, 10.18], [-1.01, -0.63, 10.1], [-2.81, -2.99, 10.19], [-5.59, -0.0, 11.76], [-3.69, -2.43, 11.76], [-5.56, -5.0, 11.76], [-14.91, -7.57, 11.76], [-3.59, -0.53, 11.76], [-5.55, -3.04, 11.76], [-3.83, -5.7, 11.76], [-5.59, -8.03, 11.76], [-13.98, -5.06, 13.36], [-12.07, -7.49, 13.36], [-13.94, -10.06, 13.36], [-12.12, -2.51, 13.36], [-11.98, -5.58, 13.36], [-13.94, -8.1, 13.36], [-1.04, -0.64, 13.36], [-2.79, -2.98, 13.36], [-5.59, -0.0, 14.96], [-3.69, -2.43, 14.96], [-5.56, -5.0, 14.96], [-14.91, -7.57, 14.96], [-3.59, -0.53, 14.96], [-5.55, -3.04, 14.96], [-3.83, -5.7, 14.96], [-5.59, -8.03, 14.96], [-13.98, -5.06, 16.56], [-12.07, -7.49, 16.56], [-13.94, -10.06, 16.56], [-12.12, -2.51, 16.56], [-11.98, -5.58, 16.56], [-13.94, -8.1, 16.56], [-1.04, -0.64, 16.56], [-2.79, -2.98, 16.56], [-5.59, -0.0, 18.16], [-3.69, -2.43, 18.16], [-5.56, -5.0, 18.16], [-14.91, -7.57, 18.16], [-3.59, -0.53, 18.16], [-5.55, -3.04, 18.16], [-3.83, -5.7, 18.16], [-5.59, -8.03, 18.16], [-13.99, -5.07, 19.77], [-12.09, -7.51, 19.76], [-13.94, -10.09, 19.77], [-12.13, -2.5, 19.7], [-12.0, -5.61, 19.75], [-13.97, -8.11, 19.8], [-1.03, -0.63, 19.76], [-2.78, -3.0, 19.73], [-5.58, -0.01, 21.44], [-3.7, -2.4, 21.26], [-5.56, -5.03, 21.35], [-14.95, -7.55, 21.35], [-3.59, -0.49, 21.25], [-5.54, -3.07, 21.27], [-3.82, -5.69, 21.45], [-5.61, -8.03, 21.4], [-2.88, -4.93, 23.05], [-12.2, -7.54, 22.99], [-13.98, -10.11, 22.98], [-12.14, -2.43, 22.77], [-12.13, -5.63, 22.91], [-14.03, -8.15, 23.0], [-1.06, -0.55, 22.96], [-2.75, -2.9, 22.85], [-5.75, -0.34, 24.69], [-3.7, -2.13, 24.28], [-5.58, -4.78, 24.49], [-15.02, -7.47, 24.43], [-3.9, -0.31, 24.13], [-5.37, -2.97, 24.25], [-3.85, -5.63, 24.8], [-5.48, -8.29, 24.64], [-8.74, -6.03, 49.35], [-8.74, -3.82, 48.59], [-8.73, -3.82, 46.24], [-10.6, -4.97, 45.45], [-10.6, -4.99, 43.1], [-8.73, -6.13, 42.3], [-8.73, -6.11, 39.95], [-8.73, -3.89, 39.15], [-8.73, -3.86, 36.8], [-10.6, -5.01, 36.0], [-10.6, -4.99, 33.65], [-8.73, -6.13, 32.85], [-8.72, -6.03, 30.5], [-8.72, -3.8, 29.58], [-8.65, -3.62, 27.17], [-10.17, -5.28, 26.53], [-8.74, -6.02, 50.85], [-12.47, -6.03, 49.35], [-12.47, -3.82, 48.59], [-12.46, -3.82, 46.24], [-3.14, -4.97, 45.45], [-3.14, -4.99, 43.1], [-12.46, -6.13, 42.3], [-12.46, -6.11, 39.95], [-12.46, -3.89, 39.15], [-12.46, -3.86, 36.8], [-3.14, -5.01, 36.0], [-3.14, -4.99, 33.65], [-12.46, -6.13, 32.85], [-12.5, -6.16, 30.49], [-12.44, -4.01, 29.53], [-12.39, -4.13, 27.07], [-3.26, -5.26, 26.46], [-12.47, -6.02, 50.85], [-5.01, -6.03, 49.35], [-5.01, -3.82, 48.59], [-5.01, -3.82, 46.24], [-6.87, -4.97, 45.45], [-6.87, -4.99, 43.1], [-5.01, -6.13, 42.3], [-5.01, -6.11, 39.95], [-5.01, -3.89, 39.15], [-5.01, -3.86, 36.8], [-6.87, -5.01, 36.0], [-6.87, -4.99, 33.65], [-5.01, -6.13, 32.85], [-4.95, -6.18, 30.51], [-4.97, -3.95, 29.82], [-4.98, -4.02, 27.52], [-6.85, -4.98, 26.55], [-5.01, -6.02, 50.85], [-6.88, -2.66, 49.35], [-6.88, -0.45, 48.59], [-6.87, -0.45, 46.24], [-8.73, -1.6, 45.45], [-8.73, -1.62, 43.1], [-6.87, -2.76, 42.3], [-6.87, -2.74, 39.95], [-6.87, -0.52, 39.15], [-6.87, -0.49, 36.8], [-8.73, -1.64, 36.0], [-8.73, -1.62, 33.65], [-6.87, -2.76, 32.85], [-6.85, -2.74, 30.48], [-6.85, -0.51, 29.66], [-6.82, -0.4, 27.28], [-8.84, -1.19, 26.37], [-6.88, -2.65, 50.85], [-10.61, -2.66, 49.35], [-10.61, -0.45, 48.59], [-10.6, -0.45, 46.24], [-1.28, -1.6, 45.45], [-1.28, -1.62, 43.1], [-10.6, -2.76, 42.3], [-10.6, -2.74, 39.95], [-10.6, -0.52, 39.15], [-10.6, -0.49, 36.8], [-1.28, -1.64, 36.0], [-1.28, -1.62, 33.65], [-10.6, -2.76, 32.85], [-10.64, -2.79, 30.44], [-10.66, -0.54, 29.7], [-10.87, -0.53, 27.37], [-1.55, -1.87, 26.44], [-10.61, -2.65, 50.85], [-3.15, -2.66, 49.35], [-3.15, -0.45, 48.59], [-3.14, -0.45, 46.24], [-5.01, -1.6, 45.45], [-5.01, -1.62, 43.1], [-3.14, -2.76, 42.3], [-3.14, -2.74, 39.95], [-3.14, -0.52, 39.15], [-3.14, -0.49, 36.8], [-5.01, -1.64, 36.0], [-5.01, -1.62, 33.65], [-3.14, -2.76, 32.85], [-3.07, -2.82, 30.5], [-3.12, -0.57, 29.85], [-3.11, -0.57, 27.57], [-4.93, -1.8, 26.88], [-3.15, -2.65, 50.85], [-10.61, -9.4, 49.35], [-10.61, -7.19, 48.59], [-10.6, -7.19, 46.24], [-12.46, -8.34, 45.45], [-12.46, -8.36, 43.1], [-10.6, -9.51, 42.3], [-10.6, -9.48, 39.95], [-10.6, -7.26, 39.15], [-10.6, -7.23, 36.8], [-12.46, -8.38, 36.0], [-12.46, -8.36, 33.65], [-10.6, -9.51, 32.85], [-10.59, -9.51, 30.54], [-10.58, -7.27, 29.88], [-10.45, -7.31, 27.61], [-12.14, -8.24, 26.3], [-10.61, -9.39, 50.85], [-14.33, -9.4, 49.35], [-14.33, -7.19, 48.59], [-14.33, -7.19, 46.24], [-5.01, -8.34, 45.45], [-5.01, -8.36, 43.1], [-14.33, -9.51, 42.3], [-14.33, -9.48, 39.95], [-14.33, -7.26, 39.15], [-14.33, -7.23, 36.8], [-5.01, -8.38, 36.0], [-5.01, -8.36, 33.65], [-14.33, -9.51, 32.85], [-14.34, -9.55, 30.48], [-14.31, -7.38, 29.6], [-14.28, -7.47, 27.17], [-5.31, -8.34, 26.45], [-14.33, -9.39, 50.85], [-6.88, -9.4, 49.35], [-6.88, -7.19, 48.59], [-6.87, -7.19, 46.24], [-8.73, -8.34, 45.45], [-8.73, -8.36, 43.1], [-6.87, -9.51, 42.3], [-6.87, -9.48, 39.95], [-6.87, -7.26, 39.15], [-6.87, -7.23, 36.8], [-8.73, -8.38, 36.0], [-8.73, -8.36, 33.65], [-6.87, -9.51, 32.85], [-6.88, -9.47, 30.54], [-6.87, -7.25, 29.78], [-6.97, -7.13, 27.48], [-8.68, -8.5, 26.7], [-6.88, -9.39, 50.85]], "relaxed_positions_A": [[-8.47, -5.12, 6.75], [-6.7, -7.4, 7.33], [-8.17, -9.98, 7.2], [-6.78, -2.45, 7.24], [-6.54, -5.64, 7.03], [-8.33, -8.18, 7.12], [-6.63, -0.71, 6.83], [-8.41, -3.18, 7.11], [-11.16, -0.05, 8.43], [-9.32, -2.51, 8.57], [-11.2, -5.01, 8.52], [-9.35, -7.56, 8.57], [-9.18, -0.6, 8.57], [-11.18, -3.05, 8.58], [-9.46, -5.7, 8.45], [-11.18, -8.08, 8.62], [-8.41, -5.07, 10.1], [-6.5, -7.5, 10.21], [-8.34, -10.08, 10.17], [-6.55, -2.51, 10.2], [-6.41, -5.59, 10.17], [-8.36, -8.1, 10.18], [-6.6, -0.63, 10.1], [-8.4, -2.99, 10.19], [-11.18, -0.0, 11.76], [-9.28, -2.43, 11.76], [-11.15, -5.0, 11.76], [-9.32, -7.57, 11.76], [-9.19, -0.53, 11.76], [-11.14, -3.04, 11.76], [-9.43, -5.7, 11.76], [-11.18, -8.03, 11.76], [-8.39, -5.06, 13.36], [-6.48, -7.49, 13.36], [-8.35, -10.06, 13.36], [-6.53, -2.51, 13.36], [-6.39, -5.58, 13.36], [-8.35, -8.1, 13.36], [-6.63, -0.64, 13.36], [-8.39, -2.98, 13.36], [-11.18, -0.0, 14.96], [-9.28, -2.43, 14.96], [-11.15, -5.0, 14.96], [-9.32, -7.57, 14.96], [-9.19, -0.53, 14.96], [-11.14, -3.04, 14.96], [-9.43, -5.7, 14.96], [-11.18, -8.03, 14.96], [-8.39, -5.06, 16.56], [-6.48, -7.49, 16.56], [-8.35, -10.06, 16.56], [-6.53, -2.51, 16.56], [-6.39, -5.58, 16.56], [-8.35, -8.1, 16.56], [-6.63, -0.64, 16.56], [-8.39, -2.98, 16.56], [-11.18, -0.0, 18.16], [-9.28, -2.43, 18.16], [-11.15, -5.0, 18.16], [-9.32, -7.57, 18.16], [-9.19, -0.53, 18.16], [-11.14, -3.04, 18.16], [-9.43, -5.7, 18.16], [-11.18, -8.03, 18.16], [-8.41, -5.09, 19.83], [-6.49, -7.48, 19.77], [-8.34, -10.03, 19.69], [-6.54, -2.51, 19.72], [-6.4, -5.6, 19.77], [-8.36, -8.07, 19.77], [-6.62, -0.62, 19.8], [-8.39, -3.01, 19.72], [-16.75, -10.07, 21.33], [-9.3, -2.52, 21.31], [-11.19, -5.02, 21.38], [-9.37, -7.55, 21.38], [-9.22, -0.61, 21.41], [-11.18, -3.07, 21.26], [-9.45, -5.7, 21.49], [-11.23, -8.03, 21.44], [-8.42, -5.34, 23.25], [-6.47, -7.61, 23.08], [-8.36, -10.04, 22.7], [-6.57, -2.6, 22.78], [-6.36, -5.69, 23.03], [-8.38, -8.06, 22.96], [-6.76, -0.75, 22.92], [-8.35, -3.26, 22.79], [-11.2, -0.57, 24.68], [-9.36, -2.86, 24.28], [-11.38, -4.56, 24.38], [-9.49, -8.56, 24.49], [-9.01, -1.01, 24.7], [-11.19, -2.75, 24.18], [-9.64, -4.84, 24.92], [-11.43, -8.29, 24.65], [-2.88, -5.12, 6.75], [-12.29, -7.4, 7.33], [-13.76, -9.98, 7.2], [-12.37, -2.45, 7.24], [-12.13, -5.64, 7.03], [-13.92, -8.18, 7.12], [-1.04, -0.71, 6.83], [-2.81, -3.18, 7.11], [-5.57, -0.05, 8.43], [-3.72, -2.51, 8.57], [-5.61, -5.01, 8.52], [-14.95, -7.56, 8.57], [-3.59, -0.6, 8.57], [-5.59, -3.05, 8.58], [-3.86, -5.7, 8.45], [-5.59, -8.08, 8.62], [-2.82, -5.07, 10.1], [-12.09, -7.5, 10.21], [-13.94, -10.08, 10.17], [-12.14, -2.51, 10.2], [-12.0, -5.59, 10.17], [-13.96, -8.1, 10.18], [-1.01, -0.63, 10.1], [-2.81, -2.99, 10.19], [-5.59, -0.0, 11.76], [-3.69, -2.43, 11.76], [-5.56, -5.0, 11.76], [-14.91, -7.57, 11.76], [-3.59, -0.53, 11.76], [-5.55, -3.04, 11.76], [-3.83, -5.7, 11.76], [-5.59, -8.03, 11.76], [-13.98, -5.06, 13.36], [-12.07, -7.49, 13.36], [-13.94, -10.06, 13.36], [-12.12, -2.51, 13.36], [-11.98, -5.58, 13.36], [-13.94, -8.1, 13.36], [-1.04, -0.64, 13.36], [-2.79, -2.98, 13.36], [-5.59, -0.0, 14.96], [-3.69, -2.43, 14.96], [-5.56, -5.0, 14.96], [-14.91, -7.57, 14.96], [-3.59, -0.53, 14.96], [-5.55, -3.04, 14.96], [-3.83, -5.7, 14.96], [-5.59, -8.03, 14.96], [-13.98, -5.06, 16.56], [-12.07, -7.49, 16.56], [-13.94, -10.06, 16.56], [-12.12, -2.51, 16.56], [-11.98, -5.58, 16.56], [-13.94, -8.1, 16.56], [-1.04, -0.64, 16.56], [-2.79, -2.98, 16.56], [-5.59, -0.0, 18.16], [-3.69, -2.43, 18.16], [-5.56, -5.0, 18.16], [-14.91, -7.57, 18.16], [-3.59, -0.53, 18.16], [-5.55, -3.04, 18.16], [-3.83, -5.7, 18.16], [-5.59, -8.03, 18.16], [-13.99, -5.09, 19.8], [-12.08, -7.51, 19.79], [-13.94, -10.08, 19.8], [-12.13, -2.51, 19.7], [-11.99, -5.61, 19.77], [-13.97, -8.1, 19.8], [-1.03, -0.63, 19.75], [-2.79, -3.02, 19.72], [-5.59, -0.02, 21.47], [-3.74, -2.44, 21.25], [-5.58, -5.06, 21.39], [-14.92, -7.56, 21.4], [-3.62, -0.55, 21.18], [-5.56, -3.1, 21.23], [-3.81, -5.68, 21.48], [-5.59, -8.02, 21.4], [-2.89, -4.9, 23.1], [-12.16, -7.53, 23.06], [-14.01, -10.17, 23.04], [-12.2, -2.37, 22.72], [-12.1, -5.59, 23.02], [-14.01, -8.16, 23.03], [-1.06, -0.51, 22.91], [-2.8, -2.86, 22.86], [-5.89, -0.51, 24.71], [-3.77, -2.12, 24.38], [-5.62, -4.75, 24.51], [-14.97, -7.47, 24.49], [-3.99, -0.27, 24.02], [-5.44, -2.95, 24.18], [-3.87, -5.59, 24.82], [-5.43, -8.35, 24.63], [-8.62, -5.91, 49.42], [-8.62, -3.69, 48.65], [-8.61, -3.7, 46.31], [-10.48, -4.85, 45.51], [-10.48, -4.86, 43.17], [-8.62, -6.01, 42.37], [-8.61, -5.99, 40.02], [-8.62, -3.76, 39.22], [-8.61, -3.74, 36.86], [-10.48, -4.89, 36.07], [-10.48, -4.86, 33.71], [-8.62, -6.01, 32.92], [-8.62, -5.94, 30.56], [-8.6, -3.68, 29.77], [-8.53, -3.47, 27.43], [-10.14, -4.9, 26.62], [-8.62, -5.9, 50.92], [-12.35, -5.91, 49.42], [-12.35, -3.69, 48.65], [-12.34, -3.7, 46.31], [-3.02, -4.85, 45.51], [-3.02, -4.86, 43.17], [-12.34, -6.01, 42.37], [-12.34, -5.99, 40.02], [-12.34, -3.76, 39.22], [-12.34, -3.74, 36.86], [-3.02, -4.89, 36.07], [-3.02, -4.86, 33.71], [-12.34, -6.01, 32.92], [-12.41, -6.05, 30.53], [-12.36, -3.89, 29.58], [-12.41, -3.97, 27.08], [-3.23, -5.23, 26.48], [-12.35, -5.9, 50.92], [-4.89, -5.91, 49.42], [-4.9, -3.69, 48.65], [-4.89, -3.7, 46.31], [-6.75, -4.85, 45.51], [-6.75, -4.86, 43.17], [-4.89, -6.01, 42.37], [-4.89, -5.99, 40.02], [-4.89, -3.76, 39.22], [-4.89, -3.74, 36.86], [-6.75, -4.89, 36.07], [-6.75, -4.86, 33.71], [-4.89, -6.01, 32.92], [-4.85, -6.08, 30.57], [-4.86, -3.86, 29.86], [-4.88, -3.92, 27.56], [-6.81, -4.86, 26.64], [-4.9, -5.9, 50.92], [-6.76, -2.54, 49.42], [-6.76, -0.32, 48.65], [-6.75, -0.33, 46.31], [-8.62, -1.48, 45.51], [-8.61, -1.49, 43.17], [-6.75, -2.64, 42.37], [-6.75, -2.62, 40.02], [-6.75, -0.39, 39.22], [-6.75, -0.37, 36.86], [-8.62, -1.52, 36.07], [-8.61, -1.49, 33.71], [-6.75, -2.64, 32.92], [-6.7, -2.62, 30.57], [-6.74, -0.4, 29.72], [-6.7, -0.34, 27.35], [-8.75, -1.18, 26.46], [-6.76, -2.53, 50.92], [-10.49, -2.54, 49.42], [-10.49, -0.32, 48.65], [-10.48, -0.33, 46.31], [-1.16, -1.48, 45.51], [-1.16, -1.49, 43.17], [-10.48, -2.64, 42.37], [-10.48, -2.62, 40.02], [-10.48, -0.39, 39.22], [-10.48, -0.37, 36.86], [-1.16, -1.52, 36.07], [-1.16, -1.49, 33.71], [-10.48, -2.64, 32.92], [-10.55, -2.67, 30.52], [-10.55, -0.43, 29.76], [-10.79, -0.47, 27.42], [-1.57, -1.69, 26.52], [-10.49, -2.53, 50.92], [-3.03, -2.54, 49.42], [-3.03, -0.32, 48.65], [-3.02, -0.33, 46.31], [-4.89, -1.48, 45.51], [-4.89, -1.49, 43.17], [-3.02, -2.64, 42.37], [-3.02, -2.62, 40.02], [-3.02, -0.39, 39.22], [-3.02, -0.37, 36.86], [-4.89, -1.52, 36.07], [-4.89, -1.49, 33.71], [-3.02, -2.64, 32.92], [-2.98, -2.7, 30.56], [-3.03, -0.44, 29.95], [-3.06, -0.37, 27.68], [-4.73, -1.72, 26.84], [-3.03, -2.53, 50.92], [-10.49, -9.28, 49.42], [-10.49, -7.06, 48.65], [-10.48, -7.07, 46.31], [-12.34, -8.22, 45.51], [-12.34, -8.23, 43.17], [-10.48, -9.38, 42.37], [-10.48, -9.36, 40.02], [-10.48, -7.13, 39.22], [-10.48, -7.11, 36.86], [-12.34, -8.26, 36.07], [-12.34, -8.23, 33.71], [-10.48, -9.38, 32.92], [-10.49, -9.36, 30.59], [-10.49, -7.13, 29.84], [-10.41, -7.07, 27.53], [-12.05, -8.21, 26.33], [-10.49, -9.27, 50.92], [-14.21, -9.28, 49.42], [-14.22, -7.06, 48.65], [-14.21, -7.07, 46.31], [-4.89, -8.22, 45.51], [-4.89, -8.23, 43.17], [-14.21, -9.38, 42.37], [-14.21, -9.36, 40.02], [-14.21, -7.13, 39.22], [-14.21, -7.11, 36.86], [-4.89, -8.26, 36.07], [-4.89, -8.23, 33.71], [-14.21, -9.38, 32.92], [-14.23, -9.44, 30.54], [-14.21, -7.28, 29.64], [-14.21, -7.47, 27.15], [-5.25, -8.34, 26.44], [-14.22, -9.27, 50.92], [-6.76, -9.28, 49.42], [-6.76, -7.06, 48.65], [-6.75, -7.07, 46.31], [-8.62, -8.22, 45.51], [-8.61, -8.23, 43.17], [-6.75, -9.38, 42.37], [-6.75, -9.36, 40.02], [-6.75, -7.13, 39.22], [-6.75, -7.11, 36.86], [-8.62, -8.26, 36.07], [-8.61, -8.23, 33.71], [-6.75, -9.38, 32.92], [-6.76, -9.36, 30.61], [-6.77, -7.16, 29.82], [-6.84, -7.03, 27.5], [-8.61, -8.32, 26.74], [-6.76, -9.27, 50.92]], "largest_force_eV_per_A": 0.049}, "spins_of_the_dangling_bonds": ["from a start with opposed spins, and in our DFT code's spheres, the 9 atoms with dangling bonds on Si's joining face keep 0.22 to 0.23 µB, of both signs, when it's bare, and next to none in the joined cell", "spin on the dangling bonds of its joining face lowers Si's bare slab by 0.22 J/m², once it's relaxed again", "starting the dangling bonds with spin lowers the joined cell by next to nothing"], "notes_on_the_results": {"warnings": ["Alone, the slab of Si isn't fully reconstructed, and only its spins keep states out of the depths of its gap. Its bare levels, the dipole and the work may therefore be far from a real surface's, and so may the line-up where the crystals hardly bond.", "The joined cell has next to no gap in r²SCAN, so the offsets depend on how the states there are filled.", "The dangling bonds' spins were started only in the collinear ways that the method names, on structures that were found without them. r²SCAN often favours magnetism too much, and the real face may have none."]}, "run_times": ["structure search with the learned potential PET-MAD and D3 (345 atoms): 786 s on 16 vCPUs (Intel Xeon).", "r²SCAN+rVV10 potentials and edges of a bulk crystal in our DFT code, 2 runs (2 to 8 atoms): 4 to 5 s each on 16 vCPUs (AMD EPYC, Intel Xeon).", "HSE06 band edges of a bulk crystal in our DFT code, 2 runs (2 to 8 atoms): 6 to 8 s each on 16 vCPUs (AMD EPYC, Intel Xeon).", "r²SCAN+rVV10 relaxation of a slab in our DFT code, 3 runs (153 to 345 atoms): 93 to 1,472 s each on 16 vCPUs (AMD EPYC).", "r²SCAN+rVV10 single point of a slab in our DFT code, 3 runs (153 to 345 atoms): 52 to 229 s each on 16 vCPUs (AMD EPYC, Intel Xeon).", "r²SCAN+rVV10 single point of a slab, from further starts of its spins, in our DFT code, 3 runs (153 atoms): 111 to 214 s each on 16 vCPUs (Intel Xeon).", "r²SCAN+rVV10 relaxation of a slab, from further starts of its spins, in our DFT code (153 atoms): 1,939 s on 16 vCPUs (Intel Xeon).", "r²SCAN+rVV10 single point of a slab, from further starts of its spins, in our DFT code (345 atoms): 883 s on 60 vCPUs (Intel Xeon).", "HSE06 band edges of ScAl₃N₄, at listed points and over the zone, in our DFT code (8 atoms): 13 s on 16 vCPUs (AMD EPYC).", "HSE06 band edges of Si, at listed points and over the zone, in our DFT code (2 atoms): 7 s on 16 vCPUs (AMD EPYC)."]}